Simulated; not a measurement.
{"reaction": "SnCl2 + Si2Cl6 → Sn(SiCl3)Cl + SiCl4", "what": "Silylation in the gas: Cl on Sn changes places with SiCl3 on the Si of Si2Cl6.", "about": "One reaction of two uncharged molecules in the gas. The first is a precursor for atomic layer or chemical vapour deposition, a fragment of one or the product of its earlier exchanges, and the other a co-reactant, etchant, by-product or radical that it may meet. Such reactions run where doses overlap, and are only analogues of those on a surface. The reaction was listed by rule, so the same pair may react faster in another way, and its molecules may never have been made. Each is taken as a monomer, though some, such as BH3 and many of Al's, dimerise. Formulas show which atoms are joined, and no multiple bonds.", "method": {"program": "PySCF 2.15.1, in Gaussian basis sets with density fitting. Elements beyond Kr have scalar-relativistic core potentials, and lighter ones no relativity.", "search": "The learned potential OrbMol-v2 searched each molecule's shapes, conformers and spins. It sought the path from random guesses with the bonds half made, and by drawing the free molecules together, and followed each saddle down on both sides. Isomers of one complex are taken to interconvert freely.", "structures": "The lowest few forms of each molecule and the lowest path's saddles were relaxed in ωB97X-D3(BJ), in def2-TZVP with def2-SVP on C and H. So were that path's intermediates, and the reactants' complex and the deepest one where the potential binds them by over 34 kJ/mol, in one whole spin. That functional also gave the harmonic vibrations (by finite differences), the dipoles, the Mayer bond orders and the Hirshfeld charges, whose free atoms are spherical, spin-restricted Hartree–Fock ones.", "energies": "Single points on those structures in def2-TZVPD, with no counterpoise correction. ωB97M-V is the main method, and each molecule has the spin that is lowest in it. Open shells are unrestricted, and so is a singlet saddle, pair's complex or molecule with a partly filled d shell, where ωB97X-D3(BJ) finds that lower. Those states were tested for stability only in that functional, from which the others start. The d⁰ molecules of Cr, Ru and Os were tested too, unless a doubt says otherwise, but are taken as open shells only where all four functionals prefer that by 8 kJ/mol or more, since exact exchange favours it. Other singlet molecules are restricted and untested. r²SCAN has no exact exchange, and usually puts barriers too low. Spin–orbit coupling is left out, but for the levels of free O, OH and halogen atoms, which are from separate first-order PBE0 runs in our DFT code.", "CCSD(T)": "On restricted Hartree–Fock orbitals with a frozen core, in def2-TZVPP, plus MP2's change on going to def2-QZVPP. It isn't extrapolated to a complete basis. Transition metals' outer s and p shells, and the d shells of Ga to Br and In to I, are correlated in these valence bases with no counterpoise correction, which overbinds their saddles and complexes (by up to 26 kJ/mol, or 39%, in a few tests in MP2).", "thermal_terms": "Ideal gases at 1 bar, of rigid rotors with unscaled harmonic vibrations, each in one conformer. The entropy of modes under about 100 cm⁻¹ is damped by Grimme's formula. All the methods share these terms.", "rates": "Transition-state theory from the free reactants over each saddle, with Eckart's tunnelling. That is in series with their meeting, as hard spheres 5 Å across, and with the products' parting, by detailed balance with such a meeting (or for a single product, with its falling apart at kT/h). They're forward rates, in the limit of high pressure, with any complex in a steady state. An error of 10 kJ/mol changes one eightfold at 300 °C. The shared entropies' error can be tenfold too, and isn't in the spread."}, "known_errors": ["Against measurements on small molecules, ωB97M-V missed three of our five marks. Its reaction enthalpies are off by 7 kJ/mol on average (8%) in 27 cases with no transition metal, which passed, and by 20 (24%) in 14 with one, which missed. Its 16 rates of abstraction are off threefold on average, which passed. Its 12 other rates are off twentyfold, and their changes between like cases by 106%, which missed. The worst are its only two of transition metals: Ti(NMe2)4 with NH3 is ten million times too slow, for no known reason, and Fe(CO)4 with H2, which changes spin, 20,000 times too fast. Its 20 activation energies are off by 7 kJ/mol (42%), which missed. In that order CCSD(T), which lacks that Ti case, is off by 6%, 16%, elevenfold, eightfold and 21%. Four more cases have no calculated rate. Nearly all the rates are of silanes and germanes, and none is of Mo, W, Ru, Rh or Ir, nor of an exchange between centres, a silylation, an addition to an oxo or a transfer of O.", "In 47 random cases with a rate, most of them small, a separate search from other random starts gave one over ten times higher in 1 (2%), by 300,000 times, and over ten times lower in 2.", "DFT refines only the potential's lowest saddle for a stage, unless that fails. "], "molecules": {"SnCl2": {"spin": "singlet", "reacting_bonds": ["Sn–Cl 2.35 Å, order 1.01"], "charges_e": ["Sn +0.49"], "dipole_D": 3.31, "symmetry_number": 2}, "Si2Cl6": {"spin": "singlet", "reacting_bonds": ["Si–Si 2.31 Å, order 0.90"], "charges_e": ["Si +0.24"], "dipole_D": 0.0, "symmetry_number": 6}, "Sn(SiCl3)Cl": {"spin": "singlet", "reacting_bonds": ["Sn–Si 2.61 Å, order 0.89"], "charges_e": ["Sn +0.38"], "dipole_D": 3.1, "symmetry_number": 1}, "SiCl4": {"spin": "singlet", "reacting_bonds": ["Si–Cl 2.02 Å, order 1.25"], "charges_e": ["Si +0.34"], "dipole_D": 0.01, "symmetry_number": 12}}, "reaction_enthalpy_at_298_K_kJ_mol": {"ωB97M-V": 32.0, "PW6B95-D3(BJ)": 36.1, "PBE0-D3(BJ)": 37.6, "r²SCAN-D4": 40.8, "CCSD(T)": 35.0, "range": "8.8 kJ/mol, 24% of their mean size", "signs": "agree"}, "of_which_zero_point_kJ_mol": 0.2, "reaction_entropy_at_298_K_J_mol_K": 9.2, "ωB97M-V_reaction_free_energy_at_1_bar_kJ_mol": {"100 °C": 28.5, "200 °C": 27.5, "300 °C": 26.5, "400 °C": 25.5}, "paths": [{"whole_spin": "singlet", "tries": 192, "path": "The lowest found. A lower one may exist.", "stages": [{"saddle_between": "the reactants' complex and the products' complex, by descents in DFT", "imaginary_mode_cm-1": "126i", "enthalpy_over_the_free_reactants_at_298_K_kJ_mol": {"ωB97M-V": 120.9, "PW6B95-D3(BJ)": 108.1, "PBE0-D3(BJ)": 114.4, "r²SCAN-D4": 124.1, "CCSD(T)": 133.3, "range": "25.2 kJ/mol, 21% of their mean size", "signs": "agree"}, "of_which_zero_point_kJ_mol": 1.1, "entropy_at_298_K_J_mol_K": -183.9, "parting": ["Sn–Cl 2.87 Å, order 0.28", "Si–Si 2.68 Å, order 0.55"], "forming": ["Sn–Si 3.04 Å, order 0.24", "Si–Cl 2.10 Å, order 0.99"], "other_bonds_between_the_two": ["Sn–Cl 2.69 Å, order 0.42"], "charge_on_the_first_reactants_atoms_e": 0.18, "structure_Å": "Sn 0.00 0.00 0.00; Cl 2.07 -0.84 0.69; Cl 0.53 2.23 1.73; Cl -1.79 2.81 -0.93; Si -0.17 3.46 0.18; Cl 1.22 4.83 -0.46; Cl -1.25 4.74 1.41; Si 1.26 2.18 -1.70; Cl 0.82 3.24 -3.40; Cl 0.92 0.17 -2.53; Cl 3.29 2.17 -1.47"}], "lowest_complexes_found": [{"what": "the products' complex", "enthalpy_over_the_free_reactants_at_298_K_kJ_mol": {"ωB97M-V": 2.5, "PW6B95-D3(BJ)": 3.0, "PBE0-D3(BJ)": 7.1, "r²SCAN-D4": 14.2, "range": "11.7 kJ/mol, of values near zero", "signs": "agree"}, "entropy_at_298_K_J_mol_K": -157.6, "parting": ["Sn–Cl 3.66 Å, order 0.04", "Si–Si 4.35 Å, order 0.00"], "forming": ["Sn–Si 2.63 Å, order 0.88", "Si–Cl 2.02 Å, order 1.23"], "other_bonds_between_the_two": ["Sn–Cl 3.15 Å, order 0.15"], "charge_on_the_first_reactants_atoms_e": -0.02}]}], "rates": {"°C": [100, 200, 300, 400], "log10_rate_constant_cm3_per_molecule_and_s": {"ωB97M-V": [-33.0, -29.3, -26.9, -25.1], "PW6B95-D3(BJ)": [-31.2, -27.9, -25.7, -24.2], "PBE0-D3(BJ)": [-32.1, -28.6, -26.3, -24.6], "r²SCAN-D4": [-33.5, -29.7, -27.2, -25.4], "CCSD(T)": [-34.8, -30.7, -28.0, -26.1], "range": [3.6, 2.8, 2.3, 1.9]}, "ωB97M-V_log10_chance_per_collision": [-23.3, -19.7, -17.3, -15.6], "ωB97M-V_limited_at_300_°C_by": "a saddle", "ωB97M-V_tunnelling_factor_at_the_highest_saddle": [1.0, 1.0, 1.0, 1.0]}, "run_times": ["search over shapes, conformers and spins, with the learned potential OrbMol-v2, 4 runs (3 to 8 atoms): 10 to 23 s each on 4 vCPUs (AMD EPYC, Intel Xeon).", "ωB97X-D3(BJ) relaxations and vibrations, and single points in four functionals, in PySCF (3 atoms): 57 s on 4 vCPUs (AMD EPYC).", "ωB97X-D3(BJ) relaxations and vibrations, and single points in four functionals, in PySCF, 3 runs (5 to 8 atoms): 105 to 576 s each on 8 vCPUs (AMD EPYC).", "search for a reaction's path, with the learned potential OrbMol-v2, 2 runs (11 atoms): 207 to 368 s each on 16 vCPUs (AMD EPYC).", "ωB97X-D3(BJ) saddle search and vibrations, and single points in four functionals, in PySCF (11 atoms): 8,004 s on 16 vCPUs (AMD EPYC).", "ωB97X-D3(BJ) relaxation of a complex, its vibrations, and single points in four functionals, in PySCF (11 atoms): 2,014 s on 16 vCPUs (Intel Xeon).", "CCSD(T) in a triple-zeta basis, and MP2 in that and a quadruple-zeta one, in PySCF (11 atoms): 8,930 s on 32 vCPUs (Intel Xeon).", "CCSD(T) in a triple-zeta basis, and MP2 in that and a quadruple-zeta one, in PySCF (3 atoms): 56 s on 4 vCPUs (AMD EPYC).", "CCSD(T) in a triple-zeta basis, and MP2 in that and a quadruple-zeta one, in PySCF (8 atoms): 1,452 s on 16 vCPUs (AMD EPYC).", "CCSD(T) in a triple-zeta basis, and MP2 in that and a quadruple-zeta one, in PySCF, 2 runs (5 to 6 atoms): 164 to 983 s each on 8 vCPUs (AMD EPYC, Intel Xeon)."]}